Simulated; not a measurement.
{"formula": "Pd6PtAg", "space_group": "Fm-3m", "property": "orbital make-up of the electronic states", "method": {"name": "r²SCAN, with Löwdin's projections of the states", "program": "our DFT code", "known_error": "In our tests on 61 crystals, our DFT code and VASP agreed within 0.05 eV on a centre and 1 point on a share nine times in ten, but another choice of orbitals often changes a share by 10 to 60% of itself, and typically moves a centre by 0.1 eV, or by 0.3 for an early metal's d and 0.7 for a metal's p."}, "notes": ["Our DFT code projects the states on free atoms' orbitals, made orthogonal by Löwdin's method, and our own script averages over energy, so counts and shares are approximate.", "A shell's centre is the mean energy of the middle 80% of its filled states, over all its element's atoms, and its marks are the means around their 10% and 90% points. Its count includes its share of the bonds, so a formally empty shell has one too.", "Energies are from the Fermi level, and states are counted down to −12 eV. A shell may have gaps between its marks, so its centre is a mean and needn't be a level. Weight in a distant band can pull a mark far out, and the centre too.", "Densities of states are of both spins, and are converged to about 5%, except beside narrow peaks and in dips. Those at the Fermi level are averaged over about 0.1 eV, so beside a steep edge they take in its tail.", "The rest of the states lies in shells that aren't named, such as most elements' outer s, or in no orbital, as between the atoms. Most metals' empty p shells aren't projected on, so their neighbours' counts and shares take in part of that weight.", "These states are calculated without spin–orbit coupling, which would split Pt 5d."], "caution": "The crystal's structure or ground state is in some doubt; see the notes after the results.", "structure": {"cell": {"a": 7.869}, "sites": [["Pd", "24d", 0, 0.25, 0.25], ["Pt", "4a", 0, 0, 0], ["Ag", "4b", 0.5, 0.5, 0.5]], "relaxed_in": "r²SCAN", "starting_structure": "a guess, made by putting other elements into another crystal's structure, and relaxing or resizing it with learned potentials"}, "values": {"filled_shells": {"Pd 4d": {"electrons_per_atom": 9.3, "centre_eV": -2.47, "lower_mark_eV": -4.8, "upper_mark_eV": -0.6}, "Pt 5d": {"electrons_per_atom": 9.0, "centre_eV": -2.9, "lower_mark_eV": -4.9, "upper_mark_eV": -0.5}, "Ag 4d": {"electrons_per_atom": 9.8, "centre_eV": -4.09, "lower_mark_eV": -5.3, "upper_mark_eV": -1.6}}, "states_at_the_fermi_level_per_eV_per_atom": 1.37, "mean_states_per_eV_per_atom_in_ranges_from_the_fermi_level": {"−1.5 to 0 eV": 1.76, "−0.3 to 0 eV": 1.45, "0 to 0.3 eV": 0.92, "0 to 1.5 eV": 0.42}, "shares_at_the_fermi_level_percent": {"Pd 4d": 76, "Pt 5d": 16, "Ag 4d": 1, "the rest": 7}, "states_at_the_fermi_level_per_eV_per_atom_of_its_element": {"Pd 4d": 1.39, "Pt 5d": 1.79, "Ag 4d": 0.15}}, "ground_state": {"method": "r²SCAN", "program": "our DFT code", "energy_above_hull_meV_per_atom": 0, "magnetic_order": "ferromagnetic", "kind_of_order_is_decided_in_this_method": false}, "notes_on_the_results": {"notes": ["Within 1.5 eV of the Fermi level the density of states, per eV and atom and averaged over about 0.1 eV, is highest (2.10) at −0.80 eV. Within 1.5 eV of the Fermi level it is lowest (0.22) at +0.90 eV.", "The remaining notes are on the crystal's structure and ground state.", "The magnetic order is undecided, since the lowest states are too close to rank with confidence. DFT often gives a metal weak moments that the real one lacks, so this one's may not be real."]}, "run_times": {"this_property": ["Our DFT code, r²SCAN single point with density of states, 2 runs (8 atoms, 15×15×15 k-mesh for the density of states, spin-polarised): 18 s (8×8×8 k-mesh) and 33 s (12×12×12 k-mesh) on 16 vCPUs (AMD EPYC)."]}}